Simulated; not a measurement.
{"property": "wetting of a surface by a metal: the energies of its first pseudomorphic layers", "metal": "Ru", "substrate": "Ta(100)", "series": ["Whole layers on Ta(100), by the metal", "Whole layers of Ru, by the substrate"], "slab": "The slab was cut from the bulk crystal, and its lowest 2 atoms are held. Its cell has 10 atoms.", "method": "Plane-wave PAW DFT, with a dipole correction, a 15×15 k-mesh and 0.15 eV of Gaussian smearing, from which the energies are extrapolated to none. r²SCAN+rVV10 (cutoff 450 eV) chose the structures. PBEsol (420 eV), rev-vdW-DF2 (420 eV) and RPBE (420 eV) relaxed those again wherever they give a value, with no wider search. Each of these has its own lattice constant. In the DFT code each final energy had a search for lower electronic states with collinear spins, which doesn't try every magnetic order. There is no spin–orbit, zero-point or thermal term, and no vibrations were calculated. The free atom is in each method's lowest state, which needn't be the real atom's.", "search": "Each layer has one atom in the face's smallest cell. It was relaxed from each deep hollow of the best stack so far. Each method then relaxed the best again from a shifted start with no symmetry, while the other places may be saddles. The buried layer began as the first, with its atom and the substrate's top one swapped. The face's smallest cell allows nothing with a longer period, such as a slightly denser or looser layer, a dislocation, a ripple, or an alloy or antiferromagnetic order within a layer, any of which could lie lower. The clean face is unreconstructed too, which favours wetting where the real one reconstructs.", "definitions": "A layer's energy is the best stack's with it less the best without it, for each atom, over the unstrained bulk metal. If the first is negative, a whole layer is lower than large islands on this bare surface, so the metal wets it in equilibrium. If it's positive, this pseudomorphic layer alone doesn't wet.", "known_errors": "This method missed our own mark against measurements. In r²SCAN+rVV10 the first layer's sign gave the observed growth in 29 of 35 pairs, and wrongly said 'wets' in 1 and 'does not wet' in 5, while guessing that metals alone are wetted gets 29. Most of the latter misses are cobalt's. Real growth needn't be in equilibrium, and no nitride or carbide was among those pairs. On twelve of their own faces, metals' layers, which should be zero, were within 0.04 eV of it (about 1% of their cohesive energies). The smallest cell can hold a layer that isn't stable. Growing a stack layer by layer can miss a lower one. ", "layers'_energies_over_the_bulk_metal_eV": {"layer 1": {"r²SCAN+rVV10": -0.86, "PBEsol": -0.74, "rev-vdW-DF2": -0.78, "RPBE": -0.88}, "layer 2": {"r²SCAN+rVV10": 0.96, "PBEsol": 0.94, "rev-vdW-DF2": 0.91, "RPBE": 0.87}, "layer 3": {"r²SCAN+rVV10": 0.44, "PBEsol": 0.67, "rev-vdW-DF2": 0.61, "RPBE": 0.57}}, "agreement_on_the_sign": {"layer 1": "all 4 methods agree", "layer 2": "all 4 methods agree", "layer 3": "all 4 methods agree"}, "first_layer's_change_of_the_surface_energy_J_per_m2": {"r²SCAN+rVV10": -1.27, "PBEsol": -1.1, "rev-vdW-DF2": -1.15, "RPBE": -1.27}, "first_layer's_binding_against_free_atoms_eV": {"r²SCAN+rVV10": 7.53, "PBEsol": 8.5, "rev-vdW-DF2": 7.94, "RPBE": 6.86}, "first_layer_buried_under_the_substrate's_top_layer_over_lying_on_it_eV": {"r²SCAN+rVV10": 0.47, "PBEsol": 0.41, "rev-vdW-DF2": 0.42, "RPBE": 0.51}, "free_atom's_unpaired_electrons": {"r²SCAN+rVV10": 4.0, "PBEsol": 4.0, "rev-vdW-DF2": 4.0, "RPBE": 4.0}, "bulk_metal_cohesive_energy_eV": {"r²SCAN+rVV10": 6.67, "PBEsol": 7.77, "rev-vdW-DF2": 7.16, "RPBE": 5.98}, "in_r²SCAN+rVV10": {"surface_cell_ang": [[3.294, 0.0], [0.0, 3.294]], "bulk_metal": "hcp, with a = 2.697 Å and c = 4.253 Å", "principal_strains_of_the_layers_percent": {"against bcc (100) at the same volume per atom": [10.1, 10.1]}, "clean_slab": {"work_function_eV": 3.91}, "with 1 layer": {"neighbours_beneath_from_the_first_layer_up": ["4 Ta at 2.61 Å and 1 Ta at 2.95 Å, and straight above Ta at a depth of 2.95 Å"], "bader_charges_from_the_first_layer_up_e": [-1.0], "Hirshfeld_moments_from_the_first_layer_up_muB": [0.0], "top_layer's_d_band_centre_within_-10_to_8_eV_of_the_Fermi_level_eV": -1.12, "work_function_eV": 4.01, "atoms_ang": ["Ta 0.000 0.000 2.000", "Ta 1.647 1.647 3.647", "Ta 0.000 0.000 5.258", "Ta 1.647 1.647 6.950", "Ta 0.000 0.000 8.582", "Ta 1.647 1.647 10.224", "Ta 0.000 0.000 11.900", "Ta 1.647 1.647 13.534", "Ta 0.000 0.000 15.090", "Ta 1.647 1.647 16.853", "Ru 3.294 3.294 18.041"]}, "with 2 layers": {"neighbours_beneath_from_the_first_layer_up": ["4 Ta at 2.79 Å and 1 Ta at 3.22 Å, and straight above Ta at a depth of 3.22 Å", "1 Ta at 2.50 Å and 4 Ru at 2.52 Å, and straight above Ta at a depth of 2.50 Å"], "bader_charges_from_the_first_layer_up_e": [-0.48, -0.27], "Hirshfeld_moments_from_the_first_layer_up_muB": [0.0, 0.0], "top_layer's_d_band_centre_within_-10_to_8_eV_of_the_Fermi_level_eV": -1.43, "work_function_eV": 4.81, "atoms_ang": ["Ta 0.000 0.000 2.000", "Ta 1.647 1.647 3.647", "Ta 0.000 0.000 5.258", "Ta 1.647 1.647 6.950", "Ta 0.000 0.000 8.588", "Ta 1.647 1.647 10.226", "Ta 0.000 0.000 11.894", "Ta 1.647 1.647 13.535", "Ta 0.000 0.000 15.132", "Ta 1.647 1.647 16.819", "Ru 3.294 3.294 18.357", "Ru 4.941 4.941 19.321"]}, "with 3 layers": {"neighbours_beneath_from_the_first_layer_up": ["4 Ta at 2.71 Å and 1 Ta at 3.12 Å, and straight above Ta at a depth of 3.12 Å", "4 Ru at 2.78 Å and 1 Ta at 2.90 Å, and straight above Ta at a depth of 2.90 Å", "5 Ru at 2.56 Å, and straight above Ru at a depth of 2.56 Å"], "bader_charges_from_the_first_layer_up_e": [-0.66, -0.08, -0.07], "Hirshfeld_moments_from_the_first_layer_up_muB": [0.66, 0.95, 1.02], "top_layer's_d_band_centre_within_-10_to_8_eV_of_the_Fermi_level_eV": -1.36, "work_function_eV": 4.19, "atoms_ang": ["Ta 0.000 0.000 2.000", "Ta 1.647 1.647 3.647", "Ta 0.000 0.000 5.258", "Ta 1.647 1.647 6.952", "Ta 0.000 0.000 8.585", "Ta 1.647 1.647 10.224", "Ta 0.000 0.000 11.893", "Ta 1.647 1.647 13.525", "Ta 0.000 0.000 15.127", "Ta 1.647 1.647 16.860", "Ru 3.294 3.294 18.251", "Ru 4.941 4.941 19.761", "Ru 6.588 6.588 20.814"]}, "with the buried layer": {"top_atoms_ang": ["Ta 1.647 1.647 13.493", "Ta 0.000 0.000 15.085", "Ru 1.647 1.647 16.769", "Ta 3.294 3.294 17.947"]}}, "run_times": ["r²SCAN+rVV10 relaxation of a bulk metal in the DFT code, 2 runs (1 to 2 atoms): 12 s each on 8 vCPUs (AMD EPYC).", "r²SCAN+rVV10 relaxation of a clean slab (10 atoms): 170 s on 16 vCPUs (AMD EPYC).", "r²SCAN+rVV10 relaxation of whole layers, with the search for lower states, in the DFT code, 4 runs (11 to 13 atoms): 209 to 794 s each on 8 vCPUs (AMD EPYC).", "r²SCAN+rVV10 relaxation of whole layers from a shifted start, with no symmetry, in the DFT code, 8 runs (11 to 13 atoms): 77 to 499 s each on 8 vCPUs (AMD EPYC).", "PBEsol relaxation of a bulk metal in the DFT code, 2 runs (1 to 2 atoms): 8 s each on 8 vCPUs (AMD EPYC).", "PBEsol relaxation of a clean slab (10 atoms): 13 s on 16 vCPUs (AMD EPYC).", "PBEsol relaxation of whole layers, with the search for lower states, in the DFT code, 4 runs (11 to 13 atoms): 101 to 209 s each on 8 vCPUs (AMD EPYC).", "PBEsol relaxation of whole layers from a shifted start, with no symmetry, in the DFT code, 4 runs (11 to 13 atoms): 61 to 100 s each on 8 vCPUs (AMD EPYC).", "rev-vdW-DF2 relaxation of a bulk metal in the DFT code, 2 runs (1 to 2 atoms): 9 to 11 s each on 8 vCPUs (AMD EPYC).", "rev-vdW-DF2 relaxation of a clean slab (10 atoms): 19 s on 16 vCPUs (AMD EPYC).", "rev-vdW-DF2 relaxation of whole layers, with the search for lower states, in the DFT code, 4 runs (11 to 13 atoms): 106 to 246 s each on 8 vCPUs (AMD EPYC).", "rev-vdW-DF2 relaxation of whole layers from a shifted start, with no symmetry, in the DFT code, 4 runs (11 to 13 atoms): 63 to 99 s each on 8 vCPUs (AMD EPYC).", "RPBE relaxation of a bulk metal in the DFT code, 2 runs (1 to 2 atoms): 8 to 9 s each on 8 vCPUs (AMD EPYC).", "RPBE relaxation of a clean slab (10 atoms): 15 s on 16 vCPUs (AMD EPYC).", "RPBE relaxation of whole layers, with the search for lower states, in the DFT code, 4 runs (11 to 13 atoms): 95 to 197 s each on 8 vCPUs (AMD EPYC).", "RPBE relaxation of whole layers from a shifted start, with no symmetry, in the DFT code, 4 runs (11 to 13 atoms): 64 to 372 s each on 8 vCPUs (AMD EPYC).", "r²SCAN+rVV10 single point of a clean slab, with the search for lower states, in the DFT code (10 atoms): 134 s on 16 vCPUs (AMD EPYC).", "r²SCAN+rVV10 states of a free atom in the DFT code (1 atoms): 40 s on 8 vCPUs (AMD EPYC).", "PBEsol single point of a clean slab, with the search for lower states, in the DFT code (10 atoms): 64 s on 16 vCPUs (AMD EPYC).", "PBEsol states of a free atom in the DFT code (1 atoms): 14 s on 8 vCPUs (AMD EPYC).", "rev-vdW-DF2 single point of a clean slab, with the search for lower states, in the DFT code (10 atoms): 68 s on 16 vCPUs (AMD EPYC).", "rev-vdW-DF2 states of a free atom in the DFT code (1 atoms): 24 s on 8 vCPUs (AMD EPYC).", "RPBE single point of a clean slab, with the search for lower states, in the DFT code (10 atoms): 77 s on 16 vCPUs (AMD EPYC).", "RPBE states of a free atom in the DFT code (1 atoms): 16 s on 8 vCPUs (AMD EPYC)."]}